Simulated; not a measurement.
{"film": "amorphous In–Sn oxide (In:Sn = 1:1)", "defect": "one H in an oxygen vacancy", "series": "Single H atoms in oxygen vacancies in amorphous In–Sn oxide (In:Sn = 1:1), from site to site", "method": "Plane-wave PAW DFT in our DFT code, at the one k-point (¼, ¼, ¼) and at the film's own fixed lattice. r²SCAN found the structures, with the middle of a smooth cutoff at 330 eV in the searches and then at 540 eV. HSE06, DD-PBE0 and HISS are single points at those structures, at 510 eV. DD-PBE0 has 1/ε∞ = 0.252 of exact exchange, by the film's calculated ε∞, and HISS is a double range-separated hybrid. An even number of electrons was relaxed without spin, and then tested for a lower magnetic state in r²SCAN, but in the hybrids only at saddles with a narrow gap. \"HSE06, relaxed\" is no single point, but has each structure converged again in HSE06. At each charge DFT relaxed starting structures about the site, and for a full shell that stayed there a learned potential proposed more. The lowest form at the site was taken, which needn't be the lowest in the cell. Where hops were searched, it then settled, step by step, into any lower minimum that it reaches with its electrons kept, either over less than 0.2 eV or, if that minimum is no hop away, by a way no higher than its lowest hop. Values are for the settled form unless they say otherwise. Only forms with the H on metal were searched, and a hydroxyl beside trapped electrons may lie lower, as one did by 1.1 eV in r²SCAN in a cell of amorphous SnO₂. Further electrons count as the defect's if a metal within 4.2 Å of the H has a good share of them, so their trap may be a new bond beside it. Some starts at −1 moved metals, an O or the H by 1 to 3 Å to make room for one, and how fast such a form arises is unknown. The learned potential followed up only the first round of those starts, and only where that gave a new or lower form. A hop moves an O or H by over 1.5 Å to another site, or changes what an H is bonded to. It keeps any trapped electrons at every minimum and saddle on its way, and in r²SCAN has a barrier back of at least 0.15 eV. Its barrier is r²SCAN's highest saddle over the start, with no zero-point energy or correction for images. Where it has several, those within 0.1 eV of that one were tested too, and some lower ones, as where its prefactor is large. Its rate adds the waiting time over any of them that lengthens the wait by a quarter or more in some method. An untested one may still be the slowest. A rate is along that one way, and counts no time in any minimum but the start. A hop's end may fall further. A single hop may be undone, so these aren't the activation energies of diffusion. Climbing-image nudged elastic bands (NEBs) ran towards the likeliest neighbouring minima. A saddle was sought at each hump, and any that converged was relaxed down both sides, until saddles, or NEBs with no hump, joined the two ends, or a few rounds had run. The lowest hops found are given, with each sort of end in turn. Rates are from harmonic transition-state theory with quantum modes and no thermal expansion, times Skodje and Truhlar's tunnelling factor for a parabolic barrier. A prefactor is one saddle's rate divided by exp(−barrier/kT), so it includes the zero-point energy, which the barrier leaves out. Every method's rate has r²SCAN's prefactor, in which any other mode within 15 cm⁻¹ of zero counts as 15. The modes are the whole cell's, at the lower cutoff. Structures and charges are r²SCAN's. A metal counts as bonded to O and to H within 2.65 and 2.45 Å for In and 2.6 and 2.35 Å for Sn. A bond to O is broken or made if it passes that by 0.15 Å on both sides. Coordinates are in Å from the O, the vacant site, the H or the middle of two H.", "film's_making": "The film is modelled by 6 cubic and periodic cells of 154 atoms, with no surface and no hydrogen of their own. They're fully oxidised (In at +3, Sn at +4), so no cation dopes them, and they have no carriers. A learned potential cooled each from a melt, at 30 K/ps from 1,900 to 700 K, at no pressure. Its cations began mixed at random, and cells so small can't show whether they would separate. 1 more of this film's cells was dropped for beginning to crystallise. r²SCAN relaxed the cells to zero pressure, though a cube keeps a shear stress, mostly of 1 to 2 GPa, and aged them: it put a vacancy (neutral, and +2) or a proton at each O, or a hydride beside each metal atom, relaxed, undid that and relaxed again, and kept forms that were over 0.04 eV lower with no O–O or metal–metal bond. A wider search can still find lower ones. A sputtered or ALD film isn't made so, and its structure may differ.", "known_errors": "A random sample of defects was repeated, across some tens of amorphous oxides of In or Sn with various other cations. At the same structures, 55 r²SCAN barriers differed in VASP by 0.04 eV (root mean square; 5% of their mean). Against the RPA at the same structures, 227 barriers differed by 14% of their mean in r²SCAN, 8% in HSE06, 7% in DD-PBE0 and 18% in HISS (root mean squares). On average r²SCAN's were 7% lower, and HISS's 7% higher. The following tests are of the same methods in amorphous In–Ga–Zn oxides, and not in this film. At 34 sites r²SCAN's search was repeated with twice the effort and another seed. Of their 50 lowest barriers, 37 stayed within 0.05 eV. The rest moved by a median of 24%, and three several-fold, mostly as the defect began in another form. At the full cutoff and with opposite finite differences, 12 hops' r²SCAN prefactors moved by 0.08 of a decade (root mean square; 20%), but the harmonic approximation itself wasn't tested. Converged again in cells eight times as large, in r²SCAN at the lower cutoff, 61 barriers moved by 0.10 eV (root mean square; 12% of their mean), and most where the defect rearranges the film widely. Nine more had saddles whose filled level lay over r²SCAN's conduction edge or within 0.3 eV of it, and at least four of those ionised. Even with their electrons kept at the defect, the nine fell by 25% on average (17% in HSE06 at those structures), and two by over 75%.", "lab_check": "Nothing that this method gives for defects in this film has been checked against measurements. Against six measured amorphous oxides with Sn or Mg, HSE06's gaps were on average 31% too narrow, and HISS's and DD-PBE0's 12 and 15% off (root mean squares). What follows is of the same method in oxides of In, Ga and Zn alone. We found no measured barrier or rate that is known to be this defect's, so these values are unchecked. Models of films' anneals and transistors' drift that were built on like calculations have missed their tests against measurements.", "cell": {"atoms": "In28 Sn28 O98", "side_Å": 12.59, "film's_density_g/cm³": 6.7}, "site": "cell 5, site 84 (In2Sn), an O that was chosen at random, apart from its cell's others", "charges": [{"charge": "+1", "start": {"vacant_O_site_in_the_perfect_film": {"its_metals_(and_how_many_O_each_has)": "Sn at 1.92 Å (5 O), In at 2.01 Å (5 O), In at 2.10 Å (6 O)", "Bader_charge_e": -1.29, "electron's_potential_energy_over_the_mean_at_O_eV": 0.68}, "hydrogen_is": "H on metal", "hydrogen": [{"nearest_O_Å": 2.571, "its_metals": "Sn at 1.79 Å (5 O), In at 1.92 Å (4 O), In at 2.38 Å (5 O)", "Bader_charge_e": -0.45}]}, "search": "36 relaxations at neighbouring places, 25 NEBs and 30 saddles", "ionising": "It can give electrons to the conduction band, as it becomes a hydroxyl. In r²SCAN the lowest such way found has its top 0.81 eV over the start. That is only an upper bound, and has no rate, since the band lies well over its true edge at this k-point.", "hops": [{"hop": "from H on metal to a hydroxyl", "saddles_on_the_way": 1, "H_moves_Å": [2.09], "film's_change": {"furthest_move": "In by 0.55 Å", "move_over_0.5_Å": "1 In", "bonds_broken": "1 In–O"}, "saddle": {"its_unstable_mode_moves_most": "H", "hydrogen": [{"nearest_O_Å": 1.535, "its_metals": "Sn at 1.84 Å (4 O), In at 2.11 Å (4 O), In at 2.37 Å (5 O)", "Bader_charge_e": -0.19}], "atoms_within_3.5_Å_of_the_moving_H_xyz": "H 0.00 0.00 0.00; O -0.21 -1.48 0.36; Sn -0.14 0.59 -1.74; In 0.30 1.64 1.31; In -2.18 -0.36 0.86; O 1.87 0.14 1.58; O -2.16 -0.46 -1.22; Sn 1.46 -1.94 1.45; O -1.01 0.48 2.61; O 1.94 0.73 -1.96; O 0.03 -1.15 -2.68; O 1.69 2.56 0.12; In -1.08 -2.54 -1.53; In 3.12 1.04 -0.20; O -2.88 1.70 0.59; O -0.81 2.22 -2.54", "imaginary_wavenumber_cm⁻¹": 1024}, "end": {"hydrogen_is": "a hydroxyl", "hydrogen": [{"nearest_O_Å": 0.972, "next_O_Å": 2.43, "between_those_O_Å": 2.87, "nearest_O's_metals": "Sn at 2.09 Å (5 O), In at 2.33 Å (6 O)", "Bader_charge_e": 0.49}], "trapped_electrons": {"of_the_highest_filled_level": "Sn with 4 O has 13% (and gains 0.80 e), In with 4 O has 9% (and gains 0.36 e)", "closest_of_those_metals": "Sn–In at 2.88 Å, against 3.74 in the perfect film"}}, "end_over_the_start_eV": {"r²SCAN": -0.47, "HSE06": -0.67, "DD-PBE0": -0.67, "HISS": -0.65, "HSE06, relaxed": -0.69}, "barrier_eV": {"r²SCAN": 0.73, "HSE06": 0.73, "DD-PBE0": 0.74, "HISS": 0.89, "HSE06, relaxed": 0.73}, "barrier's_range_across_methods": {"eV": 0.16, "percent_of_their_mean": 21}, "zero-point_change_eV": -0.07, "rates": {"100 °C": {"prefactor_THz": 140.0, "log10_of_the_rate_per_second": {"r²SCAN": 4.3, "HSE06": 4.3, "DD-PBE0": 4.2, "HISS": 2.2, "HSE06, relaxed": 4.3}, "range_in_decades": 2.2, "H's_rate_over_D's": 2.7}, "250 °C": {"prefactor_THz": 70.0, "log10_of_the_rate_per_second": {"r²SCAN": 6.8, "HSE06": 6.8, "DD-PBE0": 6.7, "HISS": 5.3, "HSE06, relaxed": 6.8}, "range_in_decades": 1.6, "H's_rate_over_D's": 1.9}, "400 °C": {"prefactor_THz": 53.0, "log10_of_the_rate_per_second": {"r²SCAN": 8.3, "HSE06": 8.3, "DD-PBE0": 8.2, "HISS": 7.1, "HSE06, relaxed": 8.3}, "range_in_decades": 1.2, "H's_rate_over_D's": 1.7}}}, {"hop": "from H on metal to a hydroxyl", "saddles_on_the_way": 1, "H_moves_Å": [2.29], "film's_change": {"furthest_move": "In by 0.47 Å", "bonds_broken": "1 In–O"}, "saddle": {"its_unstable_mode_moves_most": "H", "hydrogen": [{"nearest_O_Å": 1.505, "its_metals": "In at 2.06 Å (4 O), Sn at 2.18 Å (5 O), In at 2.28 Å (5 O)", "Bader_charge_e": -0.08}], "atoms_within_3.5_Å_of_the_moving_H_xyz": "H 0.00 0.00 0.00; O -1.44 0.13 0.42; In 1.67 0.12 1.19; Sn 1.10 -1.01 -1.60; In -0.71 -2.01 0.80; O -0.24 2.40 -0.50; O -0.82 -2.06 -1.31; O 0.55 0.61 -2.62; O 0.68 1.70 2.07; O 0.39 -1.09 2.51; Sn -2.07 1.54 -1.12; O 1.25 -2.85 0.09; O 3.11 1.06 0.05; O -2.35 0.10 -2.46", "imaginary_wavenumber_cm⁻¹": 1281}, "end": {"hydrogen_is": "a hydroxyl", "hydrogen": [{"nearest_O_Å": 0.993, "next_O_Å": 1.76, "between_those_O_Å": 2.73, "nearest_O's_metals": "Sn at 2.15 Å (6 O), Sn at 2.26 Å (6 O), In at 2.58 Å (5 O)", "Bader_charge_e": 0.61}], "trapped_electrons": {"of_the_highest_filled_level": "Sn with 4 O has 17% (and gains 0.75 e), In with 4 O has 12% (and gains 0.38 e)", "closest_of_those_metals": "Sn–In at 2.85 Å, against 3.74 in the perfect film"}}, "end_over_the_start_eV": {"r²SCAN": -0.93, "HSE06": -1.18, "DD-PBE0": -1.17, "HISS": -1.2, "HSE06, relaxed": -1.2}, "barrier_eV": {"r²SCAN": 0.92, "HSE06": 0.91, "DD-PBE0": 0.92, "HISS": 1.1, "HSE06, relaxed": 0.9}, "barrier's_range_across_methods": {"eV": 0.2, "percent_of_their_mean": 21}, "zero-point_change_eV": -0.08, "rates": {"100 °C": {"prefactor_THz": 620.0, "log10_of_the_rate_per_second": {"r²SCAN": 2.4, "HSE06": 2.5, "DD-PBE0": 2.3, "HISS": -0.1, "HSE06, relaxed": 2.6}, "range_in_decades": 2.7, "H's_rate_over_D's": 4.4}, "250 °C": {"prefactor_THz": 180.0, "log10_of_the_rate_per_second": {"r²SCAN": 5.4, "HSE06": 5.5, "DD-PBE0": 5.4, "HISS": 3.6, "HSE06, relaxed": 5.5}, "range_in_decades": 1.9, "H's_rate_over_D's": 2.4}, "400 °C": {"prefactor_THz": 110.0, "log10_of_the_rate_per_second": {"r²SCAN": 7.2, "HSE06": 7.2, "DD-PBE0": 7.2, "HISS": 5.8, "HSE06, relaxed": 7.3}, "range_in_decades": 1.5, "H's_rate_over_D's": 1.9}}}, {"hop": "from H on metal to a hydroxyl", "saddles_on_the_way": 1, "H_moves_Å": [2.45], "film's_change": {"furthest_move": "Sn by 0.74 Å", "move_over_0.5_Å": "1 Sn, 1 O and 1 In", "bonds_broken": "1 In–O and 1 Sn–O", "bonds_made": "1 Sn–O"}, "saddle": {"its_unstable_mode_moves_most": "H", "hydrogen": [{"nearest_O_Å": 1.513, "its_metals": "In at 2.06 Å (4 O), Sn at 2.15 Å (5 O)", "Bader_charge_e": -0.02}], "atoms_within_3.5_Å_of_the_moving_H_xyz": "H 0.00 0.00 0.00; O -0.59 1.39 -0.11; In 1.13 -0.55 1.63; Sn 0.59 -1.67 -1.23; O 0.03 -0.12 -2.37; O -2.13 -0.52 0.93; O 2.59 0.40 0.51; O 0.10 1.03 2.50; Sn 0.04 1.95 -1.94; Sn -2.64 0.77 -0.66; In -1.29 -2.55 1.22; O -1.36 -2.66 -0.87; In -0.16 2.93 1.63; O -0.18 -1.70 2.95; O 2.68 -1.52 -1.53", "imaginary_wavenumber_cm⁻¹": 1308}, "end": {"hydrogen_is": "a hydroxyl", "hydrogen": [{"nearest_O_Å": 1.037, "next_O_Å": 1.47, "between_those_O_Å": 2.5, "nearest_O's_metals": "Sn at 1.97 Å (5 O), In at 2.14 Å (5 O)", "Bader_charge_e": 0.64}], "trapped_electrons": {"of_the_highest_filled_level": "Sn with 4 O has 16% (and gains 0.67 e), In with 4 O has 13% (and gains 0.42 e)", "closest_of_those_metals": "Sn–In at 2.84 Å, against 3.74 in the perfect film"}}, "end_over_the_start_eV": {"r²SCAN": -0.65, "HSE06": -0.92, "DD-PBE0": -0.91, "HISS": -0.95}, "barrier_eV": {"r²SCAN": 1.03, "HSE06": 1.06, "DD-PBE0": 1.07, "HISS": 1.3, "HSE06, relaxed": 1.06}, "barrier's_range_across_methods": {"eV": 0.28, "percent_of_their_mean": 25}, "zero-point_change_eV": -0.09, "rates": {"100 °C": {"prefactor_THz": 790.0, "log10_of_the_rate_per_second": {"r²SCAN": 1.0, "HSE06": 0.6, "DD-PBE0": 0.5, "HISS": -2.7, "HSE06, relaxed": 0.6}, "range_in_decades": 3.7, "H's_rate_over_D's": 4.9}, "250 °C": {"prefactor_THz": 210.0, "log10_of_the_rate_per_second": {"r²SCAN": 4.4, "HSE06": 4.1, "DD-PBE0": 4.0, "HISS": 1.8, "HSE06, relaxed": 4.1}, "range_in_decades": 2.7, "H's_rate_over_D's": 2.4}, "400 °C": {"prefactor_THz": 130.0, "log10_of_the_rate_per_second": {"r²SCAN": 6.4, "HSE06": 6.2, "DD-PBE0": 6.1, "HISS": 4.3, "HSE06, relaxed": 6.2}, "range_in_decades": 2.1, "H's_rate_over_D's": 1.9}}, "notes": ["At the end, relaxing in HSE06 led to another structure, with a move of 0.9 Å, so that has no value."]}]}], "note_on_the_runs": "A run of rough relaxations has up to four, with the time of all and the steps of the longest.", "run_times": ["rough r²SCAN relaxations of a search, in our DFT code, 9 runs (154 atoms): 396 to 1,314 s each on 4 vCPUs (AMD EPYC, Intel Xeon).", "rough r²SCAN bands, with their saddles and descents, in our DFT code, 25 runs (154 atoms): 203 to 5,731 s each on 4 vCPUs (AMD EPYC, Intel Xeon).", "r²SCAN saddle search and single point, in our DFT code, 4 runs (154 atoms): 246 to 646 s each on 8 vCPUs (Intel Xeon).", "single points in HSE06, DD-PBE0, HISS, with the search for lower states, in our DFT code, 6 runs (154 atoms): 531 to 1,086 s each on 16 vCPUs (AMD EPYC, Intel Xeon).", "HSE06 saddle search and single point, in our DFT code, 3 runs (154 atoms): 1,099 to 1,448 s each on 16 vCPUs (AMD EPYC, Intel Xeon).", "r²SCAN relaxation and single point, in our DFT code, 3 runs (154 atoms): 281 to 298 s each on 8 vCPUs (Intel Xeon).", "HSE06 relaxation and single point, in our DFT code, 3 runs (154 atoms): 363 to 894 s each on 16 vCPUs (AMD EPYC, Intel Xeon).", "the whole cell's rough r²SCAN force constants, by finite differences, in our DFT code, 4 runs (154 atoms): 147 to 175 s each on one H100."]}